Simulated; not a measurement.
{"subject": "Segregation of Re to the Σ3 (110) twist boundary of Mo (bcc)", "series": ["Guests at the Σ3 (110) twist boundary of Mo (bcc), in which the guest changes", "Re at the grain boundaries of Mo (bcc), in which the boundary changes", "Re at the Σ3 (110) twist boundary of bcc metals, in which the host changes"], "method": "Plane-wave PAW r²SCAN, at a cutoff of 450 eV, with no spin–orbit coupling, zero-point energy or entropy. The periodic cell has 156 sites and one guest for every 0.84 nm² of the boundary, 9.5 Å from its images. Its size is fixed, and its second boundary, whose atoms are held, is 15.6 Å away. The learned potential PET-MAD proposed forms at the boundary from 27 starts. r²SCAN relaxed 7 of those forms, mostly the likeliest to be lowest. The perfect crystal, in a cell of 128 sites, was searched likewise. The starts had the guest both on sites and in holes, and an atom that it replaces goes to the perfect crystal. The boundary has more symmetry than the whole cell, so some of the forms that were relaxed may be near copies. Only the lowest of any that match is listed. A guest beside a vacancy wasn't tried, and a large one may lie lower there. Relaxations ran to 0.015 eV/Å, looser than the program's default, on 4 k-points with a Gaussian smearing of 0.25 eV. Each energy is a single point on 23 k-points, at a smearing of 0.15 eV, with a search for lower electronic states, extrapolated to no smearing. In those the program solves a few k-points and interpolates to the rest, which isn't its default, and the search's trials take a coarser mesh. The other cells' meshes are about as dense. The other methods are such single points on r²SCAN's lowest structures, scaled to their own volume of Mo: PBEsol (330 eV, lengths × 0.9932) and RPBE (330 eV, lengths × 1.008). Neighbours are an element's atoms up to 1.25 times as far as its nearest. A segregation energy is a form's energy less that of the guest's lowest form in the perfect crystal, so a negative one means that the boundary binds it. Whether the guest would dissolve or precipitate isn't tested.", "known_errors": "In our tests on 14 cases in metals, twice the area moved the lowest segregation energy by 0.04 eV on average (6% of the mean size, and at most 0.20 eV), and the change in the work of separation by 0.05 eV on average (5% of the mean size, and at most 0.39 eV). Harder searches on other potentials found a form over 0.05 eV lower, in the bulk or at the boundary, in none of 40 random cases, and on the faces in 1 of 40.", "lab_check": "This sort missed its lab check, of segregation energies in metals. Differences between guests' enthalpies in one metal were off by 0.43 eV, or 139% of their measured size. The median of three of our higher-energy boundaries stood for a polycrystal. Ours is the lowest site's energy at 0 K, while a measurement is made hot, and averages over many sites.", "clean_boundary": {"method": "r²SCAN", "crystal": "bcc", "sigma": 3, "disorientation_deg": 60.0, "energy_J_m2": 0.673, "excess_volume_A": 0.07, "work_of_separation_J_m2": 5.39, "roomiest_hole_radius_A": 1.93, "roomiest_hole_radius_in_the_bulk_A": 1.76, "repeat_in_coincidence_cells": 1, "found_by": "A search of 2,604 trials on interatomic potentials, ranked by the learned PET-MAD, varied the grains' slide, the boundary's number of atoms and its repeat, at the crystal's composition. r²SCAN relaxed the lowest candidates, and this is the lowest of those that ended soundly, or the simplest that ties with it."}, "in_the_perfect_crystal": [{"form": "in place of Mo", "r²SCAN": {"site_without_the_guest": {"neighbours": "14 Mo at a mean 2.91 Å", "Voronoi_volume_A3": 15.6}, "guest_to_neighbours_A": {"Mo": [2.72, 2.72, 2.72, 2.73, 2.73, 2.73, 2.73, 2.73, 3.14, 3.14, 3.14, 3.14, 3.14, 3.14]}, "guest_Voronoi_volume_A3": 15.6, "largest_move_of_the_host_A": 0.01, "guest_Bader_charge_e": -0.83}}], "at_the_boundary": [{"form": "in place of Mo, 1.2 Å from the plane", "r²SCAN": {"site_without_the_guest": {"neighbours": "13 Mo at a mean 2.89 Å", "Voronoi_volume_A3": 15.8}, "guest_to_neighbours_A": {"Mo": [2.69, 2.69, 2.69, 2.69, 2.72, 2.72, 2.75, 2.81, 3.1, 3.13, 3.14, 3.14, 3.15]}, "guest_Voronoi_volume_A3": 15.7, "largest_move_of_the_host_A": 0.04, "guest_Bader_charge_e": -0.8, "segregation_energy_eV": -0.15}}, {"form": "in place of Mo, 1.2 Å from the plane", "r²SCAN": {"site_without_the_guest": {"neighbours": "13 Mo at a mean 2.89 Å", "Voronoi_volume_A3": 15.8}, "guest_to_neighbours_A": {"Mo": [2.69, 2.69, 2.69, 2.7, 2.71, 2.72, 2.74, 2.77, 3.1, 3.13, 3.14, 3.15, 3.2]}, "guest_Voronoi_volume_A3": 15.7, "largest_move_of_the_host_A": 0.03, "guest_Bader_charge_e": -0.81, "segregation_energy_eV": -0.14}}, {"form": "in place of Mo, 1.1 Å from the plane (the roomiest site)", "r²SCAN": {"site_without_the_guest": {"neighbours": "14 Mo at a mean 2.93 Å", "Voronoi_volume_A3": 16.1}, "guest_to_neighbours_A": {"Mo": [2.72, 2.72, 2.73, 2.74, 2.74, 2.75, 2.76, 2.79, 3.14, 3.16, 3.16, 3.16, 3.17, 3.21]}, "guest_Voronoi_volume_A3": 16.0, "largest_move_of_the_host_A": 0.02, "guest_Bader_charge_e": -0.81, "segregation_energy_eV": -0.13}}, {"form": "in place of Mo, 3.4 Å from the plane (the tightest site)", "r²SCAN": {"site_without_the_guest": {"neighbours": "14 Mo at a mean 2.90 Å", "Voronoi_volume_A3": 15.5}, "guest_to_neighbours_A": {"Mo": [2.71, 2.71, 2.71, 2.72, 2.72, 2.72, 2.72, 2.73, 3.11, 3.12, 3.13, 3.13, 3.15, 3.15]}, "guest_Voronoi_volume_A3": 15.4, "largest_move_of_the_host_A": 0.01, "guest_Bader_charge_e": -0.79, "segregation_energy_eV": -0.06}}], "lowest_form": {"segregation_energy_eV": {"r²SCAN": -0.15, "PBEsol": -0.15, "RPBE": -0.15}, "agreement": "The methods agree on the sign. In r²SCAN, PBEsol and RPBE the boundary binds the guest. They span 0.00 eV, or 0% of the largest."}, "cohesion": {"method": "The cell is parted at the weakest cut that was found for the clean boundary (others may be as weak) by 13 Å of vacuum, with a dipole correction, and relaxed. The change in the work of separation is the guest's energy on the faces less that in its lowest form at the boundary (Rice and Wang's measure), so a positive one strengthens it and a negative one embrittles it. This is ideal brittle parting, with no plasticity, and it matters only as far as the guest gathers there. r²SCAN relaxed 3 of the potential's forms on the faces.", "lab_check": "This sort passed its lab check, of the sign of a guest's effect on cohesion in metals. Most of those measurements are loose, and the size of the change is unchecked.", "with_the_guest_in_its_lowest_form_on_or_just_under_either_face": {"form": "in place of Mo, in the outermost plane of a face", "r²SCAN": {"site_without_the_guest": {"neighbours": "10 Mo at a mean 2.86 Å"}, "guest_to_neighbours_A": {"Mo": [2.59, 2.59, 2.71, 2.71, 2.71, 2.71, 3.03, 3.03, 3.14, 3.14]}, "largest_move_of_the_host_A": 0.04, "guest_Bader_charge_e": -0.75, "change_in_work_function_eV": 0.01, "segregation_energy_eV": -0.01}, "change_in_work_of_separation_eV_per_guest": {"r²SCAN": 0.14, "PBEsol": 0.14, "RPBE": 0.12}, "at_this_coverage": {"r²SCAN": {"J_m2": 0.03, "percent_of_the_clean_work": 0.5}}, "agreement": "The methods agree on the sign. In r²SCAN, PBEsol and RPBE it raises the work of separation of the boundary. They span 0.02 eV, or 14% of the largest."}, "with_the_guest_left_where_that_cut_finds_it": {"form": "in place of Mo, in the outermost plane of a face", "r²SCAN": {"site_without_the_guest": {"neighbours": "10 Mo at a mean 2.87 Å"}, "guest_to_neighbours_A": {"Mo": [2.59, 2.59, 2.71, 2.71, 2.71, 2.71, 3.03, 3.03, 3.14, 3.14]}, "largest_move_of_the_host_A": 0.03, "guest_Bader_charge_e": -0.74, "change_in_work_function_eV": 0.02, "segregation_energy_eV": 0.0}, "change_in_work_of_separation_eV_per_guest": {"r²SCAN": 0.15, "PBEsol": 0.15, "RPBE": 0.13}, "at_this_coverage": {"r²SCAN": {"J_m2": 0.03, "percent_of_the_clean_work": 0.5}}, "agreement": "The methods agree on the sign. In r²SCAN, PBEsol and RPBE it raises the work of this parting, which isn't the easiest. They span 0.02 eV, or 13% of the largest."}}, "structure": {"about": "The lowest form at the boundary, relaxed in r²SCAN, in Å, from the guest outwards. The boundary is normal to z.", "cell": [[7.718, 5.457, 0.0], [-7.718, 5.457, 0.0], [-1.294, -1.03, 29.101]], "atoms": "Re 0.00 0.00 0.00; Mo -1.31 -0.89 2.17; Mo -1.30 0.07 -2.35; Mo 2.54 -0.88 -0.02; Mo 1.27 0.93 2.19; Mo -0.01 -2.72 -0.02; Mo -0.01 2.72 -0.02; Mo -2.58 0.94 -0.09; Mo 1.26 0.99 -2.31; Mo 1.27 -1.80 2.19; Mo -1.30 1.83 2.17; Mo 2.54 1.84 -0.02; Mo -2.58 -1.78 -0.08; Mo 1.26 -1.74 -2.30; Mo -1.32 -2.67 -2.39; Mo -1.32 2.81 -2.39; Mo -0.02 0.02 4.40; Mo 3.84 0.02 2.18; Mo -1.31 -3.62 2.18; Mo 2.54 -3.61 -0.02; Mo 1.27 3.65 2.18; Mo -3.88 0.02 2.17; Mo 1.27 3.71 -2.31; Mo 3.85 -0.80 -2.38; Mo -3.86 -0.80 -2.39; Mo -0.02 -0.82 -4.57; Mo 3.85 1.93 -2.38; Mo -3.86 1.92 -2.38; Mo -0.02 1.90 -4.57; Mo 2.56 -0.89 4.40; Mo -0.02 -2.71 4.40; Mo 3.84 -2.71 2.17; Mo -2.59 0.93 4.39; Mo -0.02 2.74 4.40; Mo 1.27 -4.53 2.18; Mo 1.27 -4.47 -2.31; Mo -3.87 -2.71 2.18; Mo 5.13 0.94 -0.09; Mo 2.55 0.08 -4.57; Mo -5.17 -0.89 -0.02; Mo -2.59 1.00 -4.59; Mo -2.59 -1.80 4.40; Mo 2.56 1.84 4.40; Mo 5.13 -1.79 -0.08; Mo -2.59 -1.73 -4.59; Mo -0.02 -3.55 -4.58; Mo 2.55 -2.64 -4.58; Mo 2.55 2.81 -4.58; Mo 2.56 -3.61 4.40; Mo -0.02 4.64 -4.58; Mo 1.27 0.93 6.63; Mo 5.13 0.93 4.39; Mo -1.31 -0.89 6.63; Mo 6.41 -0.89 2.17; Mo 6.40 0.07 -2.38; Mo -5.16 -0.89 4.40; Mo -5.17 0.08 -4.58; Mo -1.30 0.08 -6.81; Mo 5.12 1.00 -4.59; Mo 1.27 -1.80 6.63; Mo 5.13 -1.80 4.39; Mo 1.27 1.00 -6.80; Mo -0.02 -5.44 4.40; Mo -1.31 1.83 6.63; Mo 5.12 -1.73 -4.59; Mo 1.27 -1.73 -6.80; Mo -1.30 -2.64 -6.81; Mo -1.30 2.81 -6.81; Mo 3.84 0.02 6.63; Mo -1.31 -3.62 6.63; Mo 1.27 3.66 6.63; Mo -3.88 0.02 6.63; Mo 7.71 0.00 -0.02; Mo 1.27 3.72 -6.80; Mo 3.84 -0.82 -6.81; Mo -3.88 -0.82 -6.81; Mo 3.84 1.91 -6.80; Mo -3.88 1.91 -6.80; Mo 1.27 -4.53 6.63; Mo 3.84 -2.71 6.63; Mo -3.88 -2.71 6.63; Mo 1.27 -4.46 -6.80; Mo -0.02 0.02 8.84; Mo -0.01 -0.82 -9.03; Mo -0.01 1.90 -9.03; Mo -0.02 -2.71 8.84; Mo 2.55 -0.89 8.85; Mo -0.02 2.75 8.84; Mo 6.41 -0.89 6.63; Mo -2.60 0.93 8.85; Mo 6.41 0.08 -6.81; Mo 2.55 0.09 -9.04; Mo 2.55 1.84 8.85; Mo -2.59 -1.80 8.85; Mo -2.59 1.00 -9.03; Mo -2.59 -1.73 -9.03; Mo -0.01 -3.55 -9.03; Mo 2.55 -2.64 -9.04; Mo 2.55 2.82 -9.04; Mo 2.55 -3.62 8.85; Mo -0.01 4.63 -9.03; Mo 5.12 0.93 8.85; Mo -5.16 -0.89 8.85; Mo -0.02 -5.43 8.84; Mo 5.12 -1.80 8.85; Mo -5.17 0.09 -9.03; Mo 5.13 1.00 -9.03; Mo 5.13 -1.73 -9.03; Mo 1.26 0.95 11.04; Mo -1.30 -0.89 11.05; Mo 1.26 -1.78 11.04; Mo -1.30 1.83 11.05; Mo -1.30 0.08 -11.26; Mo 1.27 0.99 -11.27; Mo 1.27 -1.73 -11.27; Mo -1.30 -2.65 -11.26; Mo -1.30 2.81 -11.26; Mo -1.30 -3.62 11.05; Mo 1.26 3.68 11.04; Mo 3.84 0.01 11.11; Mo -3.88 0.01 11.11; Mo 3.84 -0.82 -11.26; Mo 1.27 3.72 -11.27; Mo -3.88 -0.82 -11.26; Mo 1.26 -4.51 11.04; Mo 3.84 1.91 -11.26; Mo -3.88 1.91 -11.26; Mo 3.84 -2.72 11.11; Mo -3.88 -2.72 11.11; Mo 1.27 -4.46 -11.27; Mo 6.42 -0.89 11.05; Mo 6.42 0.08 -11.26; Mo -0.02 -0.02 13.34; Mo -0.01 -0.82 -13.49; Mo -0.02 2.71 13.34; Mo -0.02 -2.75 13.34; Mo -0.01 1.91 -13.49; Mo 2.56 0.89 13.41; Mo -2.61 -0.96 13.41; Mo 2.56 0.08 -13.49; Mo -2.59 0.99 -13.48; Mo 2.56 -1.84 13.41; Mo -2.61 1.76 13.41; Mo -2.59 -1.74 -13.48; Mo -0.01 -3.55 -13.49; Mo 2.56 -2.65 -13.49; Mo 2.56 2.81 -13.49; Mo -2.61 -3.69 13.41; Mo -0.01 4.64 -13.49; Mo 5.11 -0.96 13.41; Mo -5.16 0.89 13.41; Mo -0.02 -5.48 13.34; Mo -5.16 0.08 -13.49; Mo 5.13 0.99 -13.48; Mo -5.16 -1.84 13.41; Mo 5.13 -1.74 -13.48"}, "run_times": ["relaxations with the learned potential PET-MAD, which propose the guest's sites, 3 runs (128 to 156 atoms): 66 to 83 s each on 16 vCPUs (AMD EPYC, Intel Xeon).", "r²SCAN relaxation, 13 runs (128 to 156 atoms): 177 to 857 s each on 8 vCPUs (AMD EPYC, Intel Xeon).", "r²SCAN single point, with a search for lower electronic states, in the DFT code, 9 runs (128 to 156 atoms): 340 to 2,982 s each on 16 vCPUs (AMD EPYC, AMD EPYC 9755, Intel Xeon).", "r²SCAN single point, with a search for lower electronic states, in the DFT code, 2 runs (128 to 156 atoms): 40 to 82 s each on one H200.", "PBEsol stresses of the perfect crystal, for its lattice, in the DFT code (1 atoms): 5 s on 16 vCPUs (AMD EPYC).", "PBEsol single point, with a search for lower electronic states, in the DFT code, 3 runs (128 to 156 atoms): 28 to 40 s each on one H100.", "PBEsol single point, with a search for lower electronic states, in the DFT code (128 atoms): 21 s on one H200.", "RPBE stresses of the perfect crystal, for its lattice, in the DFT code (1 atoms): 4 s on 16 vCPUs (AMD EPYC).", "RPBE single point, with a search for lower electronic states, in the DFT code (128 atoms): 21 s on one H200.", "RPBE single point, with a search for lower electronic states, in the DFT code, 3 runs (128 to 156 atoms): 17 to 45 s each on one H100.", "PBEsol single point, with a search for lower electronic states, in the DFT code, 3 runs (156 atoms): 541 to 1,455 s each on 16 vCPUs (AMD EPYC, Intel Xeon, Intel Xeon 6975P-C).", "RPBE single point, with a search for lower electronic states, in the DFT code, 3 runs (156 atoms): 796 to 1,775 s each on 16 vCPUs (AMD EPYC, AMD EPYC 9755, Intel Xeon).", "r²SCAN relaxation (156 atoms): 14 s on one H200.", "r²SCAN relaxation, 4 runs (156 atoms): 471 to 716 s each on 16 vCPUs (Intel Xeon, Intel Xeon 6975P-C).", "r²SCAN single point, with a search for lower electronic states, in the DFT code, in which at least one calculation stopped for want of memory, 3 runs: 480 to 1,225 s each on 16 vCPUs (Intel Xeon).", "r²SCAN single point, with a search for lower electronic states, in the DFT code, 3 runs (156 atoms): 92 to 96 s each on one H100."]}